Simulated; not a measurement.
{"material": "I-42d AgAlS₂(101) on Pmn2₁ Ag₃AsS₄(010)", "family": "junctions of semiconductors and insulators", "design": {"substrate": "Ag3AsS4", "film": "AgAlS2", "fit": 1}, "method": "One abrupt interface between two stoichiometric slabs in vacuum, at 0 K, with the film strained to the substrate. Indices are on the axes of each space group's standard setting. Each crystal was relaxed beforehand in r²SCAN+rVV10 in VASP. The learned potential PET-MAD ranked its faces and endings, and with D3 chose the arrangement, and but for magnetic metals and some other magnets set the film's thinning and inner displacements and each slab's far face, which DFT holds as they are. r²SCAN+rVV10 in our DFT code (PAW, 480 eV, dipole correction) relaxed up to 6 Å on each side of the interface, and the same atoms of each slab alone, for up to three pairs of endings. The values are those of the pair with the highest work of separation less the cost of its two cuts, which is the potential's less what the bare slabs gain in DFT. Band edges are those of the unstrained bulk crystals in HSE06, plus any spin–orbit shift from r²SCAN in VASP, lined up by the atoms' potentials in each slab's middle, and followed to the interface along any field there.", "check_against_measurements": {"summary": "The valence offsets were compared with published measurements on 103 pairs, whatever face was measured, and the conduction offsets on 40, many of them derived from measured gaps. They were 0.91 and 0.93 eV off (root mean square). Half of the valence offsets were within 0.38 eV, but 19 missed by over 1 eV, and the worst by 3.9 eV. Sorted afterwards, those with a face that is said to be made neutral by a partly filled plane, or with a warning of a field, did no better than predicting no change, and those with a gap of over 6 eV were about 1.2 eV off. The work and the dipole are unchecked. About a fifth of the library was added after this comparison: most of its magnets, ordered alloys and semimetals, every crystal of over 24 atoms, and those with Pr, Nd or a noble gas.", "properties": {"valence offset": {"bar": "missed, with a mean error in a change of 0.92 eV, against a bar of 0.35 and 1.76 for predicting no change", "least_change_taken_as_resolved": "0.95 eV"}, "conduction offset": {"bar": "missed, with a mean error in a change of 0.70 eV, against a bar of 0.35 and 1.42 for predicting no change", "least_change_taken_as_resolved": "0.95 eV"}}}, "known_limit": "Our DFT code often warns that a k-mesh, which is shifted off Γ, lacks the crystal's symmetry. For 107 bulk crystals with that warning, the HSE06 gaps were within 0.1 eV of VASP's. Its effect on the slabs is untested.", "warnings": ["Nothing tests how far the two crystals would react in time, or whether this interface could be grown. Other faces, endings or oxygen contents can give very different values."], "substrate": {"formula": "Ag3AsS4", "space_group": "Pmn2_1", "lattice_lengths_A": [7.725, 6.966, 6.558], "face": "(010)", "cells_in_the_ending": 1, "outer_planes_before_relaxing": "S₂, Ag₂ at 0.3 Å, AgAsS at 1.2 Å, S at 1.7 Å", "on_the_relaxed_bare_face": "each element's outermost atom lies at a depth of 0.0 Å for S, 1.0 Å for Ag and 1.1 Å for As", "hse06_gap_eV": 1.59, "r2scan_rvv10_gap_without_spin_orbit_coupling_eV": 0.87, "spin_orbit_coupling_included": true, "bare_ionisation_energy_eV": 6.25, "bare_electron_affinity_eV": 4.66}, "film": {"formula": "AgAlS2", "space_group": "I-42d", "lattice_lengths_A": [5.707, 5.707, 10.278], "face": "(101)", "cells_in_the_ending": 1, "outer_planes_before_relaxing": "Ag, S at 0.6 Å, Ag at 1.2 Å, S at 2.1 Å", "on_the_relaxed_bare_face": "each element's outermost atom lies at a depth of 0.0 Å for S, 0.4 Å for Ag and 2.0 Å for Al", "note": "The lattice lengths are the unstrained crystal's, and the bare levels the strained film's.", "hse06_gap_eV": 3.19, "r2scan_rvv10_gap_without_spin_orbit_coupling_eV": 2.51, "spin_orbit_coupling_included": true, "bare_ionisation_energy_eV": 6.63, "bare_electron_affinity_eV": 3.44}, "fit": "3 cells of AgAlS₂(101) on 2 of Ag₃AsS₄(010), with [11-1] along [001], in 101.3 Å² and 224 atoms; the film is strained by +3.5% and −2.7% in the plane and −0.1% along its normal", "values": {"valence_offset_eV": -0.19, "conduction_offset_eV": 1.41, "work_of_separation_J_per_m2": 0.47, "shortest_distance_across_A": 2.5, "interface_dipole_eV": 0.18, "alignment": "straddling (type I), with the lower conduction edge in Ag₃AsS₄ and the higher valence edge in Ag₃AsS₄"}, "standard_errors": {}, "definitions": {"valence_offset_eV": "The film's valence edge less the substrate's.", "conduction_offset_eV": "The film's conduction edge less the substrate's.", "work_of_separation_J_per_m2": "The energy to part the interface into two relaxed slabs, with the film still strained.", "shortest_distance_across_A": "The shortest distance between an atom of the substrate and one of the film.", "interface_dipole_eV": "How far joining raises the film's levels against the substrate's, from where a common vacuum level puts them."}, "search": ["the learned potential PET-MAD, with D3's dispersion, relaxed 32 placings of 2 pairs of endings, and has a work of separation of 0.45 J/m² for this one", "Ag₃AsS₄ ends, before relaxing and in one cell of its face, in S₂, Ag₂ at 0.3 Å, AgAsS at 1.2 Å, S at 1.7 Å", "AgAlS₂ ends, before relaxing and in one cell of its face, in Ag, S at 0.6 Å, Ag at 1.2 Å, S at 2.1 Å"], "other_endings": ["in the same DFT with AgAlS₂ ending in S, Al at 0.4 Å, S at 1.0 Å, Al at 1.7 Å, which ranks 0.05 J/m² behind: valence offset −0.77 eV, conduction offset +0.83 eV, dipole +0.01 eV and work of separation 0.40 J/m², with a bare ionisation energy of 7.04 eV for AgAlS₂ and S–S nearest across (its joined cell's furthest atom, of S, moved 1.86 Å; less sure, for a rearranged joined cell)"], "bonding": "shortest distance across 2.50 Å (Ag–S, the film's atom first); contacts within 1.17 times their covalent radii and 0.7 Å of both atoms' shortest: Ag–S 3.9 per nm² at 2.50–2.66 Å, S–Ag 3.0 per nm² at 2.52–2.87 Å, Ag–Ag 3.9 per nm² at 2.97–3.11 Å", "structure": {"cell_A": [[6.558, 0.0, 0.0], [0.0, 15.449, 0.0], [0.0, 0.0, 60.48]], "symbols": "S S Ag Ag As S Ag S S Ag S As Ag Ag S S S S Ag Ag As S Ag S S Ag S As Ag Ag S S S S Ag Ag As S Ag S S Ag S As Ag Ag S S S S Ag Ag As S Ag S S Ag S As Ag Ag S S S S Ag Ag As S Ag S S Ag S As Ag Ag S S S S Ag Ag As S Ag S S Ag S As Ag Ag S S S S Ag Ag As S Ag S S Ag S As Ag Ag S S S S Ag Ag As S Ag S S Ag S As Ag Ag S S S Al S Al S Ag S Ag S Al S Al S Ag S Ag S Al S Al S Ag S Ag S Al S Al S Ag S Ag S Al S Al S Ag S Ag S Al S Al S Ag S Ag S Al S Al S Ag S Ag S Al S Al S Ag S Ag S Al S Al S Ag S Ag S Al S Al S Ag S Ag S Al S Al S Ag S Ag S Al S Al S Ag S Ag", "substrate_atoms": 128, "positions_from_the_learned_potential_A": [[6.11, 2.11, 7.01], [6.11, 5.63, 7.02], [3.9, 1.76, 7.97], [3.9, 5.95, 7.98], [0.22, 3.87, 8.14], [2.41, 3.86, 8.08], [6.39, 0.01, 8.43], [2.48, 0.0, 8.95], [5.9, 3.86, 10.18], [3.29, 3.86, 10.48], [5.66, 15.45, 10.88], [3.47, 15.45, 10.91], [0.34, 2.12, 11.68], [0.34, 5.61, 11.68], [2.79, 1.78, 11.98], [2.79, 5.94, 11.98], [6.07, 2.08, 14.11], [6.07, 5.64, 14.11], [3.62, 1.75, 14.41], [3.62, 5.98, 14.41], [0.19, 3.86, 15.21], [2.37, 3.86, 15.22], [6.53, 0.0, 15.47], [2.55, 0.0, 15.85], [5.83, 3.86, 17.2], [3.25, 3.86, 17.59], [5.65, 0.0, 17.84], [3.47, 0.0, 17.85], [0.34, 2.12, 18.64], [0.34, 5.61, 18.64], [2.79, 1.78, 18.95], [2.79, 5.94, 18.95], [6.07, 2.08, 21.08], [6.07, 5.64, 21.08], [3.62, 1.75, 21.38], [3.62, 5.98, 21.38], [0.19, 3.86, 22.18], [2.37, 3.86, 22.18], [6.53, 0.0, 22.44], [2.55, 0.0, 22.82], [5.83, 3.86, 24.17], [3.25, 3.86, 24.55], [5.65, 0.0, 24.81], [3.47, 0.0, 24.81], [0.34, 2.12, 25.61], [0.34, 5.61, 25.61], [2.79, 1.78, 25.91], [2.79, 5.94, 25.91], [6.07, 2.08, 28.04], [6.07, 5.64, 28.04], [3.59, 1.94, 28.34], [3.58, 5.95, 28.34], [0.13, 3.87, 29.19], [2.32, 3.92, 29.39], [6.33, 15.43, 29.48], [2.39, 0.17, 29.69], [5.61, 4.03, 31.09], [2.92, 3.85, 31.87], [5.37, 0.28, 31.81], [3.18, 15.42, 31.71], [0.09, 2.39, 32.66], [0.52, 5.52, 32.77], [2.4, 1.6, 33.03], [2.96, 6.06, 33.18], [6.11, 9.84, 7.01], [6.11, 13.35, 7.02], [3.9, 9.49, 7.97], [3.9, 13.68, 7.98], [0.22, 11.59, 8.14], [2.41, 11.58, 8.08], [6.39, 7.73, 8.43], [2.48, 7.73, 8.95], [5.9, 11.59, 10.18], [3.29, 11.58, 10.48], [5.66, 7.72, 10.88], [3.47, 7.72, 10.91], [0.34, 9.84, 11.68], [0.34, 13.33, 11.68], [2.79, 9.51, 11.98], [2.79, 13.67, 11.98], [6.07, 9.81, 14.11], [6.07, 13.37, 14.11], [3.62, 9.47, 14.41], [3.62, 13.7, 14.41], [0.19, 11.59, 15.21], [2.37, 11.59, 15.22], [6.53, 7.72, 15.47], [2.55, 7.72, 15.85], [5.83, 11.59, 17.2], [3.25, 11.59, 17.59], [5.65, 7.72, 17.84], [3.47, 7.72, 17.85], [0.34, 9.84, 18.64], [0.34, 13.33, 18.64], [2.79, 9.51, 18.95], [2.79, 13.67, 18.95], [6.07, 9.81, 21.08], [6.07, 13.37, 21.08], [3.62, 9.47, 21.38], [3.62, 13.7, 21.38], [0.19, 11.59, 22.18], [2.37, 11.59, 22.18], [6.53, 7.72, 22.44], [2.55, 7.72, 22.82], [5.83, 11.59, 24.17], [3.25, 11.59, 24.55], [5.65, 7.72, 24.81], [3.47, 7.72, 24.81], [0.34, 9.84, 25.61], [0.34, 13.33, 25.61], [2.79, 9.51, 25.91], [2.79, 13.67, 25.91], [6.07, 9.81, 28.04], [6.07, 13.37, 28.04], [3.62, 9.33, 28.4], [3.63, 13.9, 28.39], [0.27, 11.58, 29.08], [2.44, 11.61, 28.82], [0.05, 7.72, 29.36], [2.65, 7.66, 29.95], [6.05, 11.43, 31.15], [3.49, 11.38, 31.06], [5.95, 7.6, 31.8], [3.75, 7.68, 31.86], [0.66, 9.83, 32.63], [0.06, 13.69, 31.96], [3.31, 9.6, 32.83], [2.49, 13.43, 32.37], [5.89, 0.81, 53.47], [4.02, 0.56, 52.43], [2.56, 2.21, 52.62], [0.46, 1.86, 51.89], [3.69, 14.11, 51.36], [3.44, 3.48, 50.6], [2.58, 5.78, 49.97], [4.59, 15.38, 49.34], [3.41, 2.03, 48.51], [1.27, 1.49, 48.08], [4.46, 13.62, 47.46], [4.49, 3.09, 46.84], [3.47, 5.08, 46.45], [5.47, 15.04, 45.57], [4.38, 1.82, 44.98], [2.01, 1.13, 44.32], [5.21, 13.55, 43.52], [5.25, 2.7, 43.1], [4.07, 4.54, 42.47], [1.91, 4.3, 41.85], [5.26, 1.14, 41.47], [2.89, 0.8, 40.58], [1.81, 3.03, 39.99], [5.97, 2.42, 39.41], [2.8, 14.66, 38.63], [2.71, 3.9, 38.1], [6.07, 0.65, 37.62], [3.91, 0.3, 36.96], [2.79, 2.25, 36.56], [4.59, 12.6, 36.11], [4.26, 14.77, 35.04], [4.18, 2.74, 34.4], [1.52, 5.96, 53.47], [6.2, 5.71, 52.43], [4.75, 7.36, 52.62], [2.65, 7.01, 51.89], [5.88, 3.81, 51.36], [5.63, 8.63, 50.6], [4.77, 10.93, 49.97], [0.21, 5.08, 49.34], [5.6, 7.18, 48.51], [3.46, 6.64, 48.08], [0.09, 3.32, 47.46], [0.11, 8.24, 46.84], [5.65, 10.23, 46.45], [1.1, 4.74, 45.57], [0.01, 6.97, 44.98], [4.2, 6.28, 44.32], [0.84, 3.25, 43.52], [0.88, 7.85, 43.1], [6.26, 9.69, 42.47], [4.1, 9.45, 41.85], [0.89, 6.29, 41.47], [5.08, 5.95, 40.58], [3.99, 8.18, 39.99], [1.64, 7.38, 39.26], [4.84, 4.47, 38.53], [4.9, 8.89, 38.06], [1.51, 5.7, 37.38], [5.89, 5.42, 36.76], [4.75, 7.35, 36.44], [0.33, 2.18, 35.77], [6.02, 4.3, 34.8], [5.02, 9.37, 34.63], [3.7, 11.11, 53.47], [1.83, 10.86, 52.43], [0.37, 12.51, 52.62], [4.84, 12.16, 51.89], [1.5, 8.96, 51.36], [1.26, 13.78, 50.6], [0.4, 0.63, 49.97], [2.4, 10.23, 49.34], [1.23, 12.33, 48.51], [5.64, 11.79, 48.08], [2.27, 8.47, 47.46], [2.3, 13.39, 46.84], [1.28, 15.38, 46.45], [3.28, 9.89, 45.57], [2.2, 12.12, 44.98], [6.39, 11.43, 44.32], [3.02, 8.4, 43.52], [3.07, 13.0, 43.1], [1.88, 14.84, 42.47], [6.28, 14.6, 41.85], [3.08, 11.44, 41.47], [0.71, 11.1, 40.58], [6.18, 13.33, 39.99], [3.86, 12.4, 39.19], [0.42, 9.55, 38.63], [0.64, 14.22, 38.18], [3.65, 10.67, 37.3], [1.4, 10.54, 36.87], [0.58, 12.64, 36.53], [2.29, 7.26, 35.45], [0.91, 9.33, 35.11], [2.08, 13.62, 34.91]], "relaxed_positions_A": [[6.11, 2.11, 7.01], [6.11, 5.63, 7.02], [3.9, 1.76, 7.97], [3.9, 5.95, 7.98], [0.22, 3.87, 8.14], [2.41, 3.86, 8.08], [6.39, 0.01, 8.43], [2.48, 0.0, 8.95], [5.9, 3.86, 10.18], [3.29, 3.86, 10.48], [5.66, 15.45, 10.88], [3.47, 15.45, 10.91], [0.34, 2.12, 11.68], [0.34, 5.61, 11.68], [2.79, 1.78, 11.98], [2.79, 5.94, 11.98], [6.07, 2.08, 14.11], [6.07, 5.64, 14.11], [3.62, 1.75, 14.41], [3.62, 5.98, 14.41], [0.19, 3.86, 15.21], [2.37, 3.86, 15.22], [6.53, 0.0, 15.47], [2.55, 0.0, 15.85], [5.83, 3.86, 17.2], [3.25, 3.86, 17.59], [5.65, 0.0, 17.84], [3.47, 0.0, 17.85], [0.34, 2.12, 18.64], [0.34, 5.61, 18.64], [2.79, 1.78, 18.95], [2.79, 5.94, 18.95], [6.07, 2.08, 21.08], [6.07, 5.64, 21.08], [3.62, 1.75, 21.38], [3.62, 5.98, 21.38], [0.19, 3.86, 22.18], [2.37, 3.86, 22.18], [6.53, 0.0, 22.44], [2.55, 0.0, 22.82], [5.83, 3.86, 24.17], [3.25, 3.86, 24.55], [5.65, 0.0, 24.81], [3.47, 0.0, 24.81], [0.34, 2.12, 25.61], [0.34, 5.61, 25.61], [2.79, 1.78, 25.91], [2.79, 5.94, 25.91], [6.07, 2.08, 28.04], [6.07, 5.64, 28.04], [3.59, 2.0, 28.33], [3.58, 5.94, 28.34], [0.12, 3.87, 29.2], [2.31, 3.93, 29.42], [6.38, 15.44, 29.48], [2.43, 0.18, 29.67], [5.62, 4.04, 31.09], [2.91, 3.84, 31.91], [5.37, 0.3, 31.79], [3.19, 15.42, 31.71], [0.08, 2.41, 32.71], [0.54, 5.58, 32.84], [2.39, 1.57, 33.05], [3.0, 6.06, 33.18], [6.11, 9.84, 7.01], [6.11, 13.35, 7.02], [3.9, 9.49, 7.97], [3.9, 13.68, 7.98], [0.22, 11.59, 8.14], [2.41, 11.58, 8.08], [6.39, 7.73, 8.43], [2.48, 7.73, 8.95], [5.9, 11.59, 10.18], [3.29, 11.58, 10.48], [5.66, 7.72, 10.88], [3.47, 7.72, 10.91], [0.34, 9.84, 11.68], [0.34, 13.33, 11.68], [2.79, 9.51, 11.98], [2.79, 13.67, 11.98], [6.07, 9.81, 14.11], [6.07, 13.37, 14.11], [3.62, 9.47, 14.41], [3.62, 13.7, 14.41], [0.19, 11.59, 15.21], [2.37, 11.59, 15.22], [6.53, 7.72, 15.47], [2.55, 7.72, 15.85], [5.83, 11.59, 17.2], [3.25, 11.59, 17.59], [5.65, 7.72, 17.84], [3.47, 7.72, 17.85], [0.34, 9.84, 18.64], [0.34, 13.33, 18.64], [2.79, 9.51, 18.95], [2.79, 13.67, 18.95], [6.07, 9.81, 21.08], [6.07, 13.37, 21.08], [3.62, 9.47, 21.38], [3.62, 13.7, 21.38], [0.19, 11.59, 22.18], [2.37, 11.59, 22.18], [6.53, 7.72, 22.44], [2.55, 7.72, 22.82], [5.83, 11.59, 24.17], [3.25, 11.59, 24.55], [5.65, 7.72, 24.81], [3.47, 7.72, 24.81], [0.34, 9.84, 25.61], [0.34, 13.33, 25.61], [2.79, 9.51, 25.91], [2.79, 13.67, 25.91], [6.07, 9.81, 28.04], [6.07, 13.37, 28.04], [3.62, 9.32, 28.39], [3.63, 13.87, 28.39], [0.25, 11.58, 29.09], [2.42, 11.6, 28.82], [0.04, 7.72, 29.35], [2.68, 7.65, 29.95], [6.04, 11.44, 31.15], [3.49, 11.37, 31.04], [5.96, 7.61, 31.79], [3.77, 7.69, 31.87], [0.7, 9.88, 32.64], [0.07, 13.72, 31.97], [3.31, 9.6, 32.83], [2.49, 13.42, 32.34], [5.88, 0.81, 53.46], [4.01, 0.57, 52.42], [2.55, 2.21, 52.61], [0.46, 1.86, 51.88], [3.68, 14.12, 51.35], [3.44, 3.49, 50.59], [2.57, 5.78, 49.96], [4.58, 15.38, 49.33], [3.41, 2.04, 48.5], [1.26, 1.49, 48.07], [4.45, 13.62, 47.45], [4.48, 3.09, 46.83], [3.46, 5.08, 46.44], [5.46, 15.04, 45.56], [4.38, 1.82, 44.97], [2.01, 1.13, 44.31], [5.2, 13.55, 43.52], [5.25, 2.7, 43.09], [4.06, 4.54, 42.46], [1.9, 4.3, 41.84], [5.25, 1.14, 41.46], [2.89, 0.81, 40.57], [1.8, 3.03, 39.98], [5.96, 2.41, 39.4], [2.8, 14.66, 38.61], [2.7, 3.89, 38.1], [6.07, 0.64, 37.6], [3.91, 0.28, 36.95], [2.8, 2.25, 36.54], [4.58, 12.55, 36.05], [4.25, 14.75, 35.02], [4.15, 2.8, 34.41], [1.51, 5.96, 53.46], [6.19, 5.72, 52.42], [4.74, 7.36, 52.61], [2.64, 7.01, 51.88], [5.87, 3.82, 51.35], [5.62, 8.63, 50.59], [4.76, 10.93, 49.96], [0.21, 5.08, 49.33], [5.59, 7.18, 48.5], [3.45, 6.64, 48.07], [0.08, 3.32, 47.45], [0.1, 8.24, 46.83], [5.64, 10.23, 46.44], [1.09, 4.74, 45.56], [0.0, 6.97, 44.97], [4.19, 6.28, 44.31], [0.83, 3.25, 43.52], [0.87, 7.85, 43.09], [6.25, 9.69, 42.46], [4.09, 9.45, 41.84], [0.88, 6.29, 41.46], [5.07, 5.96, 40.57], [3.99, 8.18, 39.98], [1.63, 7.38, 39.26], [4.84, 4.46, 38.52], [4.9, 8.88, 38.06], [1.51, 5.69, 37.36], [5.9, 5.41, 36.77], [4.75, 7.34, 36.44], [0.32, 2.17, 35.78], [6.03, 4.28, 34.79], [4.97, 9.43, 34.7], [3.7, 11.11, 53.46], [1.82, 10.87, 52.42], [0.37, 12.51, 52.61], [4.83, 12.16, 51.88], [1.5, 8.97, 51.35], [1.25, 13.78, 50.59], [0.39, 0.63, 49.96], [2.39, 10.23, 49.33], [1.22, 12.33, 48.5], [5.64, 11.79, 48.07], [2.27, 8.47, 47.45], [2.29, 13.39, 46.83], [1.27, 15.38, 46.44], [3.28, 9.89, 45.56], [2.19, 12.12, 44.97], [6.38, 11.43, 44.31], [3.02, 8.4, 43.52], [3.06, 13.0, 43.09], [1.88, 14.84, 42.46], [6.27, 14.6, 41.84], [3.07, 11.44, 41.46], [0.7, 11.11, 40.57], [6.17, 13.33, 39.98], [3.86, 12.39, 39.18], [0.42, 9.55, 38.61], [0.65, 14.21, 38.18], [3.65, 10.65, 37.28], [1.39, 10.53, 36.85], [0.57, 12.64, 36.52], [2.28, 7.26, 35.44], [0.89, 9.33, 35.09], [2.07, 13.59, 34.87]], "largest_force_eV_per_A": 0.035}, "run_times": ["structure search with the learned potential PET-MAD and D3 (224 atoms): 492 s on 16 vCPUs (AMD EPYC).", "r²SCAN+rVV10 potentials and edges of a bulk crystal in our DFT code, 2 runs (8 to 16 atoms): 5 to 13 s each on 16 vCPUs (AMD EPYC).", "HSE06 band edges of a bulk crystal in our DFT code, 2 runs (8 to 16 atoms): 9 to 12 s each on 16 vCPUs (AMD EPYC, Intel Xeon).", "r²SCAN+rVV10 relaxation of a slab in our DFT code, 5 runs (96 to 224 atoms): 153 to 977 s each on 16 vCPUs (AMD EPYC, Intel Xeon).", "r²SCAN+rVV10 single point of a slab in our DFT code, 5 runs (96 to 224 atoms): 77 to 392 s each on 16 vCPUs (AMD EPYC, Intel Xeon)."]}